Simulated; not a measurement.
{"formula": "SrGeOS2", "space_group": "P2_12_12_1", "property": "orbital make-up of the electronic states", "method": {"name": "r²SCAN, with Löwdin's projections of the states", "program": "our DFT code", "known_error": "In our tests on 61 crystals, our DFT code and VASP agreed within 0.05 eV on a centre and 1 point on a share nine times in ten, but another choice of orbitals often changes a share by 10 to 60% of itself, and typically moves a centre by 0.1 eV, or by 0.3 for an early metal's d and 0.7 for a metal's p."}, "notes": ["Our DFT code projects the states on free atoms' orbitals, made orthogonal by Löwdin's method, and our own script averages over energy, so counts and shares are approximate.", "A shell's centre is the mean energy of the middle 80% of its filled states, over all its element's atoms, and its marks are the means around their 10% and 90% points. Its count includes its share of the bonds, so a formally empty shell has one too.", "Energies are from the valence-band top, and states are counted down to −12 eV, or −17 for Ge 4s. A shell may have gaps between its marks, so its centre is a mean and needn't be a level. Weight in a distant band can pull a mark far out, and the centre too.", "The shares of the highest filled and the lowest empty state are means over any states that are degenerate with them. Those within 0.3 eV can differ, since a flatter band nearby can outweigh that state.", "The rest of the states lies in shells that aren't named, such as most elements' outer s, or in no orbital, as between the atoms. At the lowest empty state it is so large that the named shells are a poor description. Most metals' empty p shells aren't projected on, so their neighbours' counts and shares take in part of that weight.", "The empty d shell of Sr is projected on for the shares, and not for the counts.", "The d shell of Sr is wide enough to take in part of the neighbours' states, so its weight in the filled states can be too high.", "The remaining notes are on the crystal's structure and ground state.", "The gap in r²SCAN is typically 20 to 30% too narrow, by our tests."], "caution": "Some of these results are doubtful; see the notes after them.", "structure": {"cell": {"a": 4.69, "b": 8.106, "c": 12.205}, "sites": [["Sr", "4a", 0.1114, 0.0799, 0.1434], ["Ge", "4a", 0.2392, 0.3436, 0.5687], ["O", "4a", 0.022, 0.823, 0.0372], ["S", "4a", 0.0909, 0.4158, 0.0312], ["S", "4a", 0.1086, 0.2622, 0.7299]], "relaxed_in": "r²SCAN", "starting_structure": "a guess, made by putting other elements into another crystal's structure, and relaxing or resizing it with learned potentials"}, "values": {"filled_shells": {"Ge 4s": {"electrons_per_atom": 0.9, "centre_eV": -8.84, "lower_mark_eV": -12.5, "upper_mark_eV": -4.2}, "Ge 4p": {"electrons_per_atom": 1.6, "centre_eV": -5.31, "lower_mark_eV": -11.4, "upper_mark_eV": -1.6}, "O 2p": {"electrons_per_atom": 5.0, "centre_eV": -3.53, "lower_mark_eV": -7.1, "upper_mark_eV": -1.4}, "S 3p": {"electrons_per_atom": 4.9, "centre_eV": -1.17, "lower_mark_eV": -3.6, "upper_mark_eV": -0.2}}, "shares_within_0.3_eV_of_the_valence_band_top_percent": {"S 3p": 90, "Sr 4d": 3, "O 2p": 3, "Ge 4p": 1, "the rest": 2}, "shares_within_0.3_eV_of_the_conduction_band_bottom_percent": {"S 3p": 27, "Ge 4s": 26, "Sr 4d": 5, "O 2p": 3, "Ge 4p": 2, "the rest": 38}, "shares_of_the_highest_filled_state_percent": {"S 3p": 89, "O 2p": 7, "Ge 4p": 2, "Sr 4d": 1, "the rest": 2}, "shares_of_the_lowest_empty_state_percent": {"Ge 4s": 22, "S 3p": 21, "Sr 4d": 2, "O 2p": 2, "the rest": 51}}, "ground_state": {"method": "r²SCAN", "program": "our DFT code", "energy_above_hull_meV_per_atom": 0, "magnetic_order": "none"}, "notes_on_the_results": {"notes": ["What a shell has below the lowest energy that is counted, as in the 2s bands of N, O and F, is left out, so its count can be short. That limit may run through a band here, so the marks and centres of Ge 4p may depend on it."]}, "run_times": {"this_property": ["Our DFT code, r²SCAN single point with density of states, 2 runs (20 atoms, 54 k-points, 420-point k-mesh for the density of states): 54 to 63 s each on 16 vCPUs (AMD EPYC).", "Of these, the runs added for the analysis of the shells (methods run: r²SCAN) used 17 vCPU-minutes.", "Of these, the runs added for the analysis of the band edges (methods run: r²SCAN) used 14 vCPU-minutes.", "A calculation may also rest on runs that weren't added for it."]}}